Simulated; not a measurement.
{"series": "Thermal ALD on Mo(110) with CO", "what_changes": "the metal's precursor", "about": "These values are gathered from the members' own records, and the series may have further members that aren't given here. A pair of members is compared in the methods that have both. The methods disagree on it if two put it in opposite orders, each by more than any stated margin, and it's otherwise too close to tell if one is within that margin. Signs are counted likewise. A percentage is null where the mean size is within the margin. Agreement between methods doesn't show that they're right.", "quantities": [{"quantity": "the lowest temperature at which the film grows, limited or not, in K", "methods_and_checks": ["Our own mean-field simulations of thermal ALD on one face of the film, every 25 °C from 50 to 650 °C, with rate constants from plane-wave DFT: rev-vdW-DF2's structures and vibrations, and each functional's single points. Doses are 10 Pa of the precursor for 2 s and 100 Pa of each co-reactant for 10 s. optB88-vdW is close kin to rev-vdW-DF2, and RPBE has no dispersion, which can give a molecule a false barrier to landing. The model has only the film's own surface and buries free carbon only where a quantity says so, so it can miss the decomposition that ends a real window. It assumes that by-products never return, so that an uphill cycle can run, that a dose of Si or B limits itself, and that just one layer of a compound film can react in a cycle, and mixes freely. It also assumes that H and a co-reactant's own species don't crowd the precursor's, though in DFT's layers they do. Many windows rest on that, so a note gives rev-vdW-DF2's value with shared crowding where it differs. Each cycle has its own list of steps, whose choice can change a carbon-bearing precursor's growth hundreds of times, and decide whether there is any. A full layer can jam, since a step's products need their whole size in it, which can give a false lack of growth. Growth can be very sensitive to those sizes: making one residue 7% smaller cut one cycle's a hundredfold, and giving fragments that differ only in H their own sizes, in place of one, moved some onsets by over 200 K, in several functionals alike. Growth counts as the film's where it's near its composition, the precursor doesn't go on depositing with its residues, and no one foreign solid stays favoured, with over one atom a nm² of its foreign elements on the face, through all the doses (in unlimited growth, the precursor's) of the last cycle, or of most of the last ones where they swing. One usually is after some dose, so a real film may be impure. Growth doesn't count as self-limited where a longer dose of the precursor, or of a co-reactant with Al or Zn, was found to raise the deposit steeply, to several layers. All four functionals put every checked deposition from a halide, a carbonyl or RuO4 too far uphill, by about half of its enthalpy's mean size, so a lack of growth, or etching, may be false even where they agree. This model missed our pass mark against published processes (70% of each outcome right, and temperatures within 50 K, better than guessing their median and 75% in order). So did an earlier version, whose cases guided its changes. It ran at its own doses, on flat faces, and is fitted to no case, but wasn't built blind to any. Growth counted, self-limited or not, at any temperature that the paper tried, unless one foreign solid stayed favoured. The figures are rev-vdW-DF2's. Its new cases are too few for a pass. Of 6 processes that grew the metal, it grew it in 3, but all of those are just old cases with one more dose. In 6 that grew an oxide or a nitride, it grew no metal, but nothing else either. For 7 precursors, its temperatures of decomposition were a mean 219 K from the published ones (42% of the absolute temperature; +162 K with its sign), or 120 K (23%; +40 K) if their carbon can become graphite, against 85 K for guessing their median. Many of the published ones are only upper bounds, and one is disputed. On the old cases, which are no test of the changes, it grew the metal in 19 of the 24 that did (RPBE in 4, and rev-vdW-DF2 in 2 if every adsorbate crowds every other), and wrongly in 3 of the 11 that didn't. It was off by 78 K (16%; +58 K) in 18 lowest reported temperatures of growth, against 47 K for guessing, and by 267 K (50%; +255 K) in 8 of decomposition, or 126 K (24%; +37 K) with graphite, against 86 K. Temperatures outside 50 to 650 °C count as those ends, and without graphite 9 of the 15 precursors didn't decompose below 650 °C. Most of the processes that grew the metal burn the ligands of Ru, Rh or Ir, and none confirms the model's growth from a chloride, or of a silicide or an aluminide. The model also missed our pass mark on published processes for Co, Cu, Ni, Pt, W and four nitrides, with no silicide or aluminide among them. They were listed beforehand, but the model was then changed after runs on closely related cycles, and a few weren't calculated. In rev-vdW-DF2 it grew the metal in 13 of 15 that did (7 if every adsorbate crowds every other, and 4 in RPBE), though two of those were only a Cu precursor's own decomposition. The count stayed at 13 until more of nitrogen's steps were added, which made it 14, but that came after these results had been seen, so the gain is no test. It grew the metal in just 2 of 12 more that had been set aside as poorer tests. It grew a conducting nitride in 2 of 10 that did, and only from 450 °C. Of 28 that gave an oxide, another nitride or nothing, it wrongly grew the conductor in 11 (4 with that crowding), and nothing in 14. With O₂ or O₃ as the only co-reactant, all 12 processes of Co, Cu, Ni and W really gave oxides, but it gave the metal in 7. It was off by a mean 122 K (23% of the absolute temperature; +89 K with its sign) in 11 lowest reported temperatures of growth, most of all on the nitrides, against 79 K for guessing their median. In 11 temperatures of decomposition, many only bounds and none on Cu or Ni, it was off by 264 K (51%; +264 K), or 135 K (26%; +84 K) with graphite, against 66 K. Those figures count as 650 °C the 2 that didn't grow below that, and the 7 that didn't decompose (1 with graphite)."], "members": [{"member": "MoO2(acac)2", "note": "None up to 923 K in rev-vdW-DF2, r²SCAN+rVV10, optB88-vdW and RPBE. The precursor's carbon has no sink in the model's main runs, so any that stays shuts the face, and limits the growth by assumption. A lack of deposition by the precursor alone, or a window's upper end, is therefore no sign that it's stable. In the other limit, if its carbon can also become graphite with no barrier, which may be too easy, the precursor alone first goes on depositing at 625 °C in rev-vdW-DF2. Only bare C atoms and chains become graphite, so any other fragments can jam the face, and delay that by over 100 K."}, {"member": "MoO2Br2", "note": "None up to 923 K in RPBE. The cycles already deposit from 748 K in rev-vdW-DF2 (solid C), and only the favouring of that solid keeps this from counting. How much of it would form wasn't calculated. Near or below the simulated amounts of O*, DFT's layers rebuild the face or react, so their saturation is unsure, and a real face may go on reacting.", "rev-vdW-DF2": 798.0, "r²SCAN+rVV10": 848.0, "optB88-vdW": 773.0}, {"member": "MoO2Cl2", "note": "None up to 923 K in RPBE. The cycles already deposit from 748 K in rev-vdW-DF2 (solid C), and only the favouring of that solid keeps this from counting. How much of it would form wasn't calculated. Near or below the simulated amounts of O*, DFT's layers rebuild the face or react, so their saturation is unsure, and a real face may go on reacting.", "rev-vdW-DF2": 773.0, "r²SCAN+rVV10": 848.0, "optB88-vdW": 773.0}, {"member": "MoO2F2", "note": "None up to 923 K in RPBE. The cycles already deposit from 723 K in rev-vdW-DF2 (solid C) and 723 K in optB88-vdW (solid C), and only the favouring of that solid keeps this from counting. How much of it would form wasn't calculated. MoO2F or MoOF2 leaves as fast as its vapour pressure in the model allows at 450 to 475 and 550 °C in r²SCAN+rVV10. That rate is an upper bound, and the pressure can be several powers of ten off, so any etching, onset or end of growth there is unsure. Near or below the simulated amounts of O*, DFT's layers rebuild the face or react, so their saturation is unsure, and a real face may go on reacting.", "rev-vdW-DF2": 798.0, "r²SCAN+rVV10": 823.0, "optB88-vdW": 748.0}, {"member": "MoO2I2", "note": "The cycles already deposit from 723 K in rev-vdW-DF2 (solid C) and 723 K in optB88-vdW (solid C), and only the favouring of that solid keeps this from counting. How much of it would form wasn't calculated. MoO2I leaves as fast as its vapour pressure in the model allows at 500 °C in rev-vdW-DF2. That rate is an upper bound, and the pressure can be several powers of ten off, so any etching, onset or end of growth there is unsure. In rev-vdW-DF2 MoO2I2's dose is over 10,000 times its vapour pressure at 50 to 75 °C, so it would probably just condense there. The model doesn't let it, so any growth there may be false. Near or below the simulated amounts of O*, DFT's layers rebuild the face or react, so their saturation is unsure, and a real face may go on reacting.", "rev-vdW-DF2": 773.0, "r²SCAN+rVV10": 848.0, "optB88-vdW": 748.0, "RPBE": 748.0}, {"member": "MoOCl3", "note": "None up to 923 K in RPBE. The cycles already deposit from 748 K in rev-vdW-DF2 (solid C), and only the favouring of that solid keeps this from counting. How much of it would form wasn't calculated. MoCl3 or MoCl4 or MoOCl2 leaves as fast as its vapour pressure in the model allows at 300 °C in rev-vdW-DF2; 50 to 150 and 350 to 375 °C in optB88-vdW. That rate is an upper bound, and the pressure can be several powers of ten off, so any etching, onset or end of growth there is unsure. Growth counts as self-limited at 525 to 650 °C in rev-vdW-DF2, though it's unlimited at a lower temperature. Only thresholds tell the two apart, so it may still rise in step with the dose. Up to 400 °C the film is etched as MoO2Cl2 in only some functionals (375 °C in RPBE), so that may be their error. Up to 400 °C the film is etched as MoCl4 in only some functionals (400 °C in RPBE), so that may be their error. Near or below the simulated amounts of O*, DFT's layers rebuild the face or react, so their saturation is unsure, and a real face may go on reacting.", "rev-vdW-DF2": 798.0, "r²SCAN+rVV10": 848.0, "optB88-vdW": 773.0}, {"member": "MoOCl4", "note": "None up to 923 K in RPBE. At 525 °C rev-vdW-DF2 favours solid MoO2 after MoOCl4, by 0.55 eV an atom; and C after CO, by 0.55 eV an atom. The model keeps such atoms on top, for another dose to remove, so a real film may be less pure, or that solid. Near or below the simulated amounts of O*, DFT's layers rebuild the face or react, so their saturation is unsure, and a real face may go on reacting.", "rev-vdW-DF2": 798.0, "r²SCAN+rVV10": 873.0, "optB88-vdW": 798.0}, {"member": "MoOF4", "note": "None up to 923 K in rev-vdW-DF2, r²SCAN+rVV10, optB88-vdW and RPBE. Up to 400 °C the film is etched as MoF4 in only some functionals (400 °C in RPBE), so that may be their error. Near or below the simulated amounts of O*, DFT's layers rebuild the face or react, so their saturation is unsure, and a real face may go on reacting."}], "agreement": {"margin": 25.0, "all methods but RPBE": {"on_each_member's_sign": {"agree": 6, "disagree": 0}, "on_each_pair's_order": {"agree": 0, "disagree": 0, "too_close_to_tell": 15}}, "all methods": {"on_each_member's_sign": {"agree": 6, "disagree": 0}, "on_each_pair's_order": {"agree": 0, "disagree": 0, "too_close_to_tell": 15}}, "r²SCAN+rVV10 against rev-vdW-DF2": {"on_each_member's_sign": {"agree": 6, "disagree": 0}, "on_each_pair's_order": {"agree": 0, "disagree": 0, "too_close_to_tell": 15}, "mean_difference": 58.3, "mean_absolute_difference_as_percent_of_the_mean_size": 7.4, "mean_absolute_difference_in_changes_between_members_as_percent_of_their_mean_size": null}, "optB88-vdW against rev-vdW-DF2": {"on_each_member's_sign": {"agree": 6, "disagree": 0}, "on_each_pair's_order": {"agree": 0, "disagree": 0, "too_close_to_tell": 15}, "mean_difference": -20.8, "mean_absolute_difference_as_percent_of_the_mean_size": 2.6, "mean_absolute_difference_in_changes_between_members_as_percent_of_their_mean_size": null}}}, {"quantity": "the width of the film's window of self-limited growth up to 400 °C, in K (25 for each temperature in it)", "methods_and_checks": ["Our own mean-field simulations of thermal ALD on one face of the film, every 25 °C from 50 to 650 °C, with rate constants from plane-wave DFT: rev-vdW-DF2's structures and vibrations, and each functional's single points. Doses are 10 Pa of the precursor for 2 s and 100 Pa of each co-reactant for 10 s. optB88-vdW is close kin to rev-vdW-DF2, and RPBE has no dispersion, which can give a molecule a false barrier to landing. The model has only the film's own surface and buries free carbon only where a quantity says so, so it can miss the decomposition that ends a real window. It assumes that by-products never return, so that an uphill cycle can run, that a dose of Si or B limits itself, and that just one layer of a compound film can react in a cycle, and mixes freely. It also assumes that H and a co-reactant's own species don't crowd the precursor's, though in DFT's layers they do. Many windows rest on that, so a note gives rev-vdW-DF2's value with shared crowding where it differs. Each cycle has its own list of steps, whose choice can change a carbon-bearing precursor's growth hundreds of times, and decide whether there is any. A full layer can jam, since a step's products need their whole size in it, which can give a false lack of growth. Growth can be very sensitive to those sizes: making one residue 7% smaller cut one cycle's a hundredfold, and giving fragments that differ only in H their own sizes, in place of one, moved some onsets by over 200 K, in several functionals alike. Growth counts as the film's where it's near its composition, the precursor doesn't go on depositing with its residues, and no one foreign solid stays favoured, with over one atom a nm² of its foreign elements on the face, through all the doses (in unlimited growth, the precursor's) of the last cycle, or of most of the last ones where they swing. One usually is after some dose, so a real film may be impure. Growth doesn't count as self-limited where a longer dose of the precursor, or of a co-reactant with Al or Zn, was found to raise the deposit steeply, to several layers. All four functionals put every checked deposition from a halide, a carbonyl or RuO4 too far uphill, by about half of its enthalpy's mean size, so a lack of growth, or etching, may be false even where they agree. This model missed our pass mark against published processes (70% of each outcome right, and temperatures within 50 K, better than guessing their median and 75% in order). So did an earlier version, whose cases guided its changes. It ran at its own doses, on flat faces, and is fitted to no case, but wasn't built blind to any. Growth counted, self-limited or not, at any temperature that the paper tried, unless one foreign solid stayed favoured. The figures are rev-vdW-DF2's. Its new cases are too few for a pass. Of 6 processes that grew the metal, it grew it in 3, but all of those are just old cases with one more dose. In 6 that grew an oxide or a nitride, it grew no metal, but nothing else either. For 7 precursors, its temperatures of decomposition were a mean 219 K from the published ones (42% of the absolute temperature; +162 K with its sign), or 120 K (23%; +40 K) if their carbon can become graphite, against 85 K for guessing their median. Many of the published ones are only upper bounds, and one is disputed. On the old cases, which are no test of the changes, it grew the metal in 19 of the 24 that did (RPBE in 4, and rev-vdW-DF2 in 2 if every adsorbate crowds every other), and wrongly in 3 of the 11 that didn't. It was off by 78 K (16%; +58 K) in 18 lowest reported temperatures of growth, against 47 K for guessing, and by 267 K (50%; +255 K) in 8 of decomposition, or 126 K (24%; +37 K) with graphite, against 86 K. Temperatures outside 50 to 650 °C count as those ends, and without graphite 9 of the 15 precursors didn't decompose below 650 °C. Most of the processes that grew the metal burn the ligands of Ru, Rh or Ir, and none confirms the model's growth from a chloride, or of a silicide or an aluminide. The model also missed our pass mark on published processes for Co, Cu, Ni, Pt, W and four nitrides, with no silicide or aluminide among them. They were listed beforehand, but the model was then changed after runs on closely related cycles, and a few weren't calculated. In rev-vdW-DF2 it grew the metal in 13 of 15 that did (7 if every adsorbate crowds every other, and 4 in RPBE), though two of those were only a Cu precursor's own decomposition. The count stayed at 13 until more of nitrogen's steps were added, which made it 14, but that came after these results had been seen, so the gain is no test. It grew the metal in just 2 of 12 more that had been set aside as poorer tests. It grew a conducting nitride in 2 of 10 that did, and only from 450 °C. Of 28 that gave an oxide, another nitride or nothing, it wrongly grew the conductor in 11 (4 with that crowding), and nothing in 14. With O₂ or O₃ as the only co-reactant, all 12 processes of Co, Cu, Ni and W really gave oxides, but it gave the metal in 7. It was off by a mean 122 K (23% of the absolute temperature; +89 K with its sign) in 11 lowest reported temperatures of growth, most of all on the nitrides, against 79 K for guessing their median. In 11 temperatures of decomposition, many only bounds and none on Cu or Ni, it was off by 264 K (51%; +264 K), or 135 K (26%; +84 K) with graphite, against 66 K. Those figures count as 650 °C the 2 that didn't grow below that, and the 7 that didn't decompose (1 with graphite)."], "members": [{"member": "MoO2(acac)2", "note": "The precursor's carbon has no sink in the model's main runs, so any that stays shuts the face, and limits the growth by assumption. A lack of deposition by the precursor alone, or a window's upper end, is therefore no sign that it's stable. In the other limit, if its carbon can also become graphite with no barrier, which may be too easy, the precursor alone first goes on depositing at 625 °C in rev-vdW-DF2. Only bare C atoms and chains become graphite, so any other fragments can jam the face, and delay that by over 100 K.", "rev-vdW-DF2": 0.0, "r²SCAN+rVV10": 0.0, "optB88-vdW": 0.0, "RPBE": 0.0}, {"member": "MoO2Br2", "note": "Near or below the simulated amounts of O*, DFT's layers rebuild the face or react, so their saturation is unsure, and a real face may go on reacting.", "rev-vdW-DF2": 0.0, "r²SCAN+rVV10": 0.0, "optB88-vdW": 0.0, "RPBE": 0.0}, {"member": "MoO2Cl2", "note": "Near or below the simulated amounts of O*, DFT's layers rebuild the face or react, so their saturation is unsure, and a real face may go on reacting.", "rev-vdW-DF2": 0.0, "r²SCAN+rVV10": 0.0, "optB88-vdW": 0.0, "RPBE": 0.0}, {"member": "MoO2F2", "note": "MoO2F or MoOF2 leaves as fast as its vapour pressure in the model allows at 450 to 475 and 550 °C in r²SCAN+rVV10. That rate is an upper bound, and the pressure can be several powers of ten off, so any etching, onset or end of growth there is unsure. Near or below the simulated amounts of O*, DFT's layers rebuild the face or react, so their saturation is unsure, and a real face may go on reacting.", "rev-vdW-DF2": 0.0, "r²SCAN+rVV10": 0.0, "optB88-vdW": 0.0, "RPBE": 0.0}, {"member": "MoO2I2", "note": "MoO2I leaves as fast as its vapour pressure in the model allows at 500 °C in rev-vdW-DF2. That rate is an upper bound, and the pressure can be several powers of ten off, so any etching, onset or end of growth there is unsure. In rev-vdW-DF2 MoO2I2's dose is over 10,000 times its vapour pressure at 50 to 75 °C, so it would probably just condense there. The model doesn't let it, so any growth there may be false. Near or below the simulated amounts of O*, DFT's layers rebuild the face or react, so their saturation is unsure, and a real face may go on reacting.", "rev-vdW-DF2": 0.0, "r²SCAN+rVV10": 0.0, "optB88-vdW": 0.0, "RPBE": 0.0}, {"member": "MoOCl3", "note": "MoCl3 or MoCl4 or MoOCl2 leaves as fast as its vapour pressure in the model allows at 300 °C in rev-vdW-DF2; 50 to 150 and 350 to 375 °C in optB88-vdW. That rate is an upper bound, and the pressure can be several powers of ten off, so any etching, onset or end of growth there is unsure. Growth counts as self-limited at 525 to 650 °C in rev-vdW-DF2, though it's unlimited at a lower temperature. Only thresholds tell the two apart, so it may still rise in step with the dose. Up to 400 °C the film is etched as MoO2Cl2 in only some functionals (375 °C in RPBE), so that may be their error. Up to 400 °C the film is etched as MoCl4 in only some functionals (400 °C in RPBE), so that may be their error. Near or below the simulated amounts of O*, DFT's layers rebuild the face or react, so their saturation is unsure, and a real face may go on reacting.", "rev-vdW-DF2": 0.0, "r²SCAN+rVV10": 0.0, "optB88-vdW": 0.0, "RPBE": 0.0}, {"member": "MoOCl4", "note": "Near or below the simulated amounts of O*, DFT's layers rebuild the face or react, so their saturation is unsure, and a real face may go on reacting.", "rev-vdW-DF2": 0.0, "r²SCAN+rVV10": 0.0, "optB88-vdW": 0.0, "RPBE": 0.0}, {"member": "MoOF4", "note": "Up to 400 °C the film is etched as MoF4 in only some functionals (400 °C in RPBE), so that may be their error. Near or below the simulated amounts of O*, DFT's layers rebuild the face or react, so their saturation is unsure, and a real face may go on reacting.", "rev-vdW-DF2": 0.0, "r²SCAN+rVV10": 0.0, "optB88-vdW": 0.0, "RPBE": 0.0}], "agreement": {"margin": 25.0, "all methods but RPBE": {"on_each_member's_sign": {"agree": 0, "disagree": 0, "too_close_to_tell": 8}, "on_each_pair's_order": {"agree": 0, "disagree": 0, "too_close_to_tell": 28}}, "all methods": {"on_each_member's_sign": {"agree": 0, "disagree": 0, "too_close_to_tell": 8}, "on_each_pair's_order": {"agree": 0, "disagree": 0, "too_close_to_tell": 28}}, "r²SCAN+rVV10 against rev-vdW-DF2": {"on_each_member's_sign": {"agree": 0, "disagree": 0, "too_close_to_tell": 8}, "on_each_pair's_order": {"agree": 0, "disagree": 0, "too_close_to_tell": 28}, "mean_difference": 0.0, "mean_absolute_difference_as_percent_of_the_mean_size": null, "mean_absolute_difference_in_changes_between_members_as_percent_of_their_mean_size": null}, "optB88-vdW against rev-vdW-DF2": {"on_each_member's_sign": {"agree": 0, "disagree": 0, "too_close_to_tell": 8}, "on_each_pair's_order": {"agree": 0, "disagree": 0, "too_close_to_tell": 28}, "mean_difference": 0.0, "mean_absolute_difference_as_percent_of_the_mean_size": null, "mean_absolute_difference_in_changes_between_members_as_percent_of_their_mean_size": null}, "RPBE against rev-vdW-DF2": {"on_each_member's_sign": {"agree": 0, "disagree": 0, "too_close_to_tell": 8}, "on_each_pair's_order": {"agree": 0, "disagree": 0, "too_close_to_tell": 28}, "mean_difference": 0.0, "mean_absolute_difference_as_percent_of_the_mean_size": null, "mean_absolute_difference_in_changes_between_members_as_percent_of_their_mean_size": null}}}]}